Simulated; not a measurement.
{"series": "Single impacts of Ar on β-Si₃N₄(0001) with 6.0 NH₂ and 6.0 NH per nm², after adding 5.3 HCl per nm², along the normal, aimed at a point 0.1 Å from the highest Si atom", "what_changes": "the impact's energy", "about": "These values are gathered from the members' own records, and the series may have further members that aren't given here. A pair of members is compared in the methods that have both. The methods disagree on it if two put it in opposite orders, each by more than any stated margin, and it's otherwise too close to tell if one is within that margin. Signs are counted likewise. A percentage is null where the mean size is within the margin. Agreement between methods doesn't show that they're right.", "quantities": [{"quantity": "the projectile's greatest depth beneath the host's highest atom, in Å", "methods_and_checks": ["Each value is from one trajectory of a neutral atom into a slab at rest, by Born–Oppenheimer dynamics in VASP in the functional that is named. It hasn't been checked against measurements."], "members": [{"member": "25 eV", "note": "Its own record lists a doubt.", "r²SCAN": -0.23}, {"member": "50 eV", "note": "Its own record lists a doubt.", "r²SCAN": 0.66}]}, {"quantity": "the greatest kinetic energy of any of the slab's atoms, in eV", "methods_and_checks": ["Each value is from one trajectory of a neutral atom into a slab at rest, by Born–Oppenheimer dynamics in VASP in the functional that is named. It hasn't been checked against measurements."], "members": [{"member": "25 eV", "note": "Its own record lists a doubt.", "r²SCAN": 10.29}, {"member": "50 eV", "note": "Its own record lists a doubt.", "r²SCAN": 18.32}]}, {"quantity": "the potential energy at the step with the greatest force on the projectile, in eV", "methods_and_checks": ["Single points in VASP on structures from one r²SCAN trajectory for each member, counted from the slab at rest and the projectile far away. All the methods share those structures, and what an impact leaves is partly chance, so their agreement doesn't make a jump between members a trend. No such energy has been checked against a measurement."], "members": [{"member": "25 eV", "note": "Its own record lists a doubt.", "r²SCAN": 5.97, "r²SCAN+rVV10": 5.88, "PBEsol": 5.57, "RPBE": 6.25}, {"member": "50 eV", "note": "Its own record lists a doubt.", "r²SCAN": 10.21, "r²SCAN+rVV10": 10.11, "PBEsol": 9.56, "RPBE": 10.37}], "agreement": {"margin": 0.2, "all methods": {"on_each_member's_sign": {"agree": 2, "disagree": 0}, "on_each_pair's_order": {"agree": 1, "disagree": 0}}, "r²SCAN+rVV10 against r²SCAN": {"on_each_member's_sign": {"agree": 2, "disagree": 0}, "on_each_pair's_order": {"agree": 1, "disagree": 0}, "mean_difference": -0.095, "mean_absolute_difference_as_percent_of_the_mean_size": 1.2, "mean_absolute_difference_in_changes_between_members_as_percent_of_their_mean_size": 0.2}, "PBEsol against r²SCAN": {"on_each_member's_sign": {"agree": 2, "disagree": 0}, "on_each_pair's_order": {"agree": 1, "disagree": 0}, "mean_difference": -0.525, "mean_absolute_difference_as_percent_of_the_mean_size": 6.5, "mean_absolute_difference_in_changes_between_members_as_percent_of_their_mean_size": 5.9}, "RPBE against r²SCAN": {"on_each_member's_sign": {"agree": 2, "disagree": 0}, "on_each_pair's_order": {"agree": 1, "disagree": 0}, "mean_difference": 0.22, "mean_absolute_difference_as_percent_of_the_mean_size": 2.7, "mean_absolute_difference_in_changes_between_members_as_percent_of_their_mean_size": 2.8}}}]}